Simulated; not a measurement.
{"formula": "As4Te3", "space_group": "R-3m", "property": "plasma frequency and Fermi velocity", "method": {"name": "r²SCAN+rVV10", "program": "The DFT code and BoltzTraP2 26.3.1", "known_error": "In our tests on 28 metals, its plasma frequencies missed the measured ones by 13% in the median and were mostly too high, most of all in the magnets Fe and FeSn, at 1.7 and 2.6 times the measured."}, "notes": ["BoltzTraP2 interpolated the bands from 12084 irreducible k-points. The sums over the Fermi surface are at 300 K, without spin–orbit coupling. The plasma frequency is Drude's, unscreened. All electrons are taken to have one mean free path λ, which isn't calculated. Correlations that make electrons heavier are left out."], "caution": "Some of these results are doubtful; see the notes after them.", "structure": {"cell": {"a": 3.972, "c": 79.971}, "sites": [["As", "6c", 0, 0, 0.0282], ["As", "6c", 0, 0, 0.2538], ["As", "6c", 0, 0, 0.3203], ["As", "6c", 0, 0, 0.4599], ["Te", "6c", 0, 0, 0.1031], ["Te", "6c", 0, 0, 0.1866], ["Te", "6c", 0, 0, 0.3927]], "relaxed_in": "r²SCAN+rVV10", "starting_structure": "a guess, made by putting other elements into another crystal's structure, and relaxing or resizing it with learned potentials"}, "values": {"plasma_frequency_eV": 0.97, "rms_fermi_velocity_1e5_m_per_s": 4.16, "resistivity_times_mean_free_path_1e-16_ohm_m2": 235, "lowest_plasma_frequency_eV": 0.6, "highest_plasma_frequency_eV": 1.11, "resistivity_times_mean_free_path_along_best_axis_1e-16_ohm_m2": 183, "resistivity_times_mean_free_path_along_worst_axis_1e-16_ohm_m2": 535}, "ground_state": {"method": "r²SCAN+rVV10", "program": "dft", "energy_above_hull_meV_per_atom": 42, "magnetic_order": "none"}, "notes_on_the_results": {"notes": ["The plasma frequency is 1.11 eV in the ab plane and 0.60 along c, with a root mean square of 0.97. On their own k-mesh, these sums have 0.054 states per eV and atom at the Fermi level.", "The resistivity times λ is 183 × 10⁻¹⁶ Ω m² in the ab plane and 535 along c, with a harmonic mean of 235.", "In this method it has few carriers, whose number rests on a slight overlap of the bands, so these figures are only rough."]}, "run_times": {"this_property": ["r²SCAN+rVV10 single point with band energies, 23 runs (14 atoms, 169 k-points): from 13 s (bands at 66 k-points) to 2.6 min (bands at 1,343 k-points) on 16 vCPUs (AMD EPYC), summing to 33 min.", "BoltzTraP2, band interpolation and Boltzmann transport, 5 runs (14 atoms): from 2 s (7 bands, 169 irreducible k-points) to 9 s (7 bands, 1,250 irreducible k-points) on 4 vCPUs (AMD EPYC), summing to 20 s.", "BoltzTraP2, band interpolation and Boltzmann transport, 2 runs (14 atoms, 7 bands): 59 s (4,070 irreducible k-points) and 12 min (12,084 irreducible k-points) on 32 vCPUs (AMD EPYC).", "Together these used 16 vCPU-hours."]}}